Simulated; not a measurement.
{"series": "Pairs of a vacancy of Zr with a defect on a site of Hf in polar Hf0.5Zr0.5O2 with its cations ordered, at the charge -3", "what_changes": "the partner", "about": "These values are gathered from the members' own records, and the series may have further members that aren't given here. A pair of members is compared in the methods that have both. The methods disagree on it if two put it in opposite orders, each by more than any stated margin, and it's otherwise too close to tell if one is within that margin. Signs are counted likewise. A percentage is null where the mean size is within the margin. Agreement between methods doesn't show that they're right.", "quantities": [{"quantity": "the relaxation volume with the Fermi level tied to the valence band's edge, in Å³", "methods_and_checks": ["Plane-wave PAW DFT, from supercells' stresses, with each method on its own lattice. Against measurements, and as a share of their mean size, HSE06 missed the volumes of 12 dopants in Si, Ge, GaAs and diamond by 20% on average, the pressure shifts of 16 levels in Si, Ge, GaAs and InP by 19%, and the traceless dipoles of 6 defects in Si and diamond by 26%, with every clear sign right. Most of those levels' shifts are largely the band's own. No other host was checked, and so no oxide or nitride."], "members": [{"member": "Ta on a site of Hf", "HSE06": 6.2, "DD-r²SCAN": 6.1, "r²SCAN": 5.9}, {"member": "W on a site of Hf", "HSE06": 5.9, "DD-r²SCAN": 5.4, "r²SCAN": 5.4}], "agreement": {"margin": 0.7, "all methods": {"on_each_member's_sign": {"agree": 2, "disagree": 0}, "on_each_pair's_order": {"agree": 0, "disagree": 0, "too_close_to_tell": 1}}, "DD-r²SCAN against HSE06": {"on_each_member's_sign": {"agree": 2, "disagree": 0}, "on_each_pair's_order": {"agree": 0, "disagree": 0, "too_close_to_tell": 1}, "mean_difference": -0.3, "mean_absolute_difference_as_percent_of_the_mean_size": 5.0, "mean_absolute_difference_in_changes_between_members_as_percent_of_their_mean_size": null}, "r²SCAN against HSE06": {"on_each_member's_sign": {"agree": 2, "disagree": 0}, "on_each_pair's_order": {"agree": 0, "disagree": 0, "too_close_to_tell": 1}, "mean_difference": -0.4, "mean_absolute_difference_as_percent_of_the_mean_size": 6.6, "mean_absolute_difference_in_changes_between_members_as_percent_of_their_mean_size": null}}}]}